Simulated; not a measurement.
{"series": "The 180° wall on (010), with the tetragonal pattern reversed and the polar layers in register, which is locally Pbca, moving so that the threefold oxygens pass through the cations' plane, into the next tetrahedron along c, with Gd in place of a cation paired with a vacancy of O, with a charge of +1, at (0, 0, 0) and (0.25, −0.25, 0.25) of the non-polar parent's cell, in a supercell of 168 sites", "what_changes": "the crystal", "about": "These values are gathered from the members' own records, and the series may have further members that aren't given here. A pair of members is compared in the methods that have both. The methods disagree on it if two put it in opposite orders, each by more than any stated margin, and it's otherwise too close to tell if one is within that margin. Signs are counted likewise. A percentage is null where the mean size is within the margin. Agreement between methods doesn't show that they're right.", "quantities": [{"quantity": "the defect's binding energy to the wall, in eV", "methods_and_checks": ["Plane-wave PAW DFT at 0 K in the DFT code. The structures are r²SCAN+rVV10's, and the other methods are single points on those, scaled to their own lattices. No measured binding energy was found. In cells of 1.5 to 2.25 times the area, those of 54 cases in wurtzites changed on average by 7% of their mean size (one more took another form), three in PbTiO₃ by 27% and nine in HfO₂ by 23%."], "members": [{"member": "HfO₂", "r²SCAN+rVV10": 0.041, "r²SCAN": 0.043, "PBEsol": 0.041, "LDA": 0.04, "HSE06": 0.038}, {"member": "Hf₀.₅Zr₀.₅O₂ (ordered, in planes that alternate along c)", "r²SCAN": 0.049, "PBEsol": 0.046, "LDA": 0.044, "HSE06": 0.04}]}, {"quantity": "the barrier of the step through the defect, as the mean of its two directions, less the clean wall's, in eV"}, {"quantity": "the highest climb to pass the defect, in the harder direction, less the clean wall's barrier, in eV"}]}